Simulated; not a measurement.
{"material": "Fm-3m K₂O(110) on P-4m2 HgCdTe₂(001) [zincblende (100)]", "family": "junctions of semiconductors and insulators", "design": {"substrate": "HgCdTe2", "film": "K2O", "fit": 1}, "method": "One abrupt interface between two stoichiometric slabs in vacuum, at 0 K, with the film strained to the substrate. Indices are on the axes of each space group's standard setting. Each crystal was relaxed beforehand in r²SCAN+rVV10 in VASP. The learned potential PET-MAD ranked its faces and endings, and with D3 chose the arrangement, and but for magnetic metals and some other magnets set the film's thinning and inner displacements and each slab's far face, which DFT holds as they are. r²SCAN+rVV10 in our DFT code (PAW, 480 eV, dipole correction) relaxed up to 6 Å on each side of the interface, and the same atoms of each slab alone, for up to three pairs of endings. The values are those of the pair with the highest work of separation less the cost of its two cuts, which is the potential's less what the bare slabs gain in DFT. Band edges are those of the unstrained bulk crystals in HSE06, plus any spin–orbit shift from r²SCAN in VASP, lined up by the atoms' potentials in each slab's middle, and followed to the interface along any field there.", "check_against_measurements": {"summary": "The valence offsets were compared with published measurements on 103 pairs, whatever face was measured, and the conduction offsets on 40, many of them derived from measured gaps. They were 0.91 and 0.93 eV off (root mean square). Half of the valence offsets were within 0.38 eV, but 19 missed by over 1 eV, and the worst by 3.9 eV. Sorted afterwards, those with a face that is said to be made neutral by a partly filled plane, or with a warning of a field, did no better than predicting no change, and those with a gap of over 6 eV were about 1.2 eV off. The work and the dipole are unchecked. About a fifth of the library was added after this comparison: most of its magnets, ordered alloys and semimetals, every crystal of over 24 atoms, and those with Pr, Nd or a noble gas.", "properties": {"valence offset": {"bar": "missed, with a mean error in a change of 0.92 eV, against a bar of 0.35 and 1.76 for predicting no change", "least_change_taken_as_resolved": "0.95 eV"}, "conduction offset": {"bar": "missed, with a mean error in a change of 0.70 eV, against a bar of 0.35 and 1.42 for predicting no change", "least_change_taken_as_resolved": "0.95 eV"}}}, "warnings": ["Spin–orbit coupling may close or invert HgCdTe₂'s gap, which these edges don't allow for, so they may be out by a few tenths of an eV.", "Under this face, HgCdTe₂'s ordered cell has planes with unlike shares of Hg and Cd, where a random alloy's are alike. So its bare levels and the values belong to this ordering and ending, and needn't be the alloy's.", "HgCdTe₂ is a small ordered cell, which stands for a crystal whose mixed atoms are usually disordered. Its gap and band edges may differ from a random one's by a few tenths of an eV.", "Nothing tests how far the two crystals would react in time, or whether this interface could be grown. Other faces, endings or oxygen contents can give very different values."], "caution": "Some of these results are doubtful; see the notes after them.", "substrate": {"formula": "HgCdTe2", "space_group": "P-4m2", "lattice_lengths_A": [4.609, 4.609, 6.555], "face": "(001)", "cells_in_the_ending": 2, "outer_planes_before_relaxing": "Hg, Te₂ at 1.6 Å", "on_the_relaxed_bare_face": "each element's outermost atom lies at a depth of 0.0 Å for Hg, 0.1 Å for Te and 1.8 Å for Cd", "hse06_gap_eV": 0.43, "r2scan_rvv10_gap_without_spin_orbit_coupling_eV": 0.29, "spin_orbit_coupling_included": true, "bare_ionisation_energy_eV": 5.08, "bare_electron_affinity_eV": 4.64}, "film": {"formula": "K2O", "space_group": "Fm-3m", "lattice_lengths_A": [6.331, 6.331, 6.331], "face": "(110)", "cells_in_the_ending": 1, "outer_planes_before_relaxing": "K₂O, K₂O at 2.2 Å", "on_the_relaxed_bare_face": "each element's outermost atom lies at a depth of 0.0 Å for K and 0.3 Å for O", "note": "The lattice lengths are the unstrained crystal's, and the bare levels the strained film's.", "hse06_gap_eV": 3.22, "r2scan_rvv10_gap_without_spin_orbit_coupling_eV": 2.21, "spin_orbit_coupling_included": false, "bare_ionisation_energy_eV": 3.01, "bare_electron_affinity_eV": -0.21}, "fit": "3 cells of K₂O(110) on 4 of HgCdTe₂(001), with [001] along [110], in 85.0 Å² and 145 atoms; the film is strained by +2.9% and −2.9% in the plane and +0.5% along its normal", "values": {"valence_offset_eV": -0.16, "conduction_offset_eV": 2.62, "work_of_separation_J_per_m2": 0.75, "shortest_distance_across_A": 2.13, "interface_dipole_eV": -2.23, "alignment": "straddling (type I), with the lower conduction edge in HgCdTe₂ and the higher valence edge in HgCdTe₂"}, "standard_errors": {"valence_offset_eV": 0.2, "conduction_offset_eV": 0.2, "interface_dipole_eV": 0.2}, "definitions": {"valence_offset_eV": "The film's valence edge less the substrate's.", "conduction_offset_eV": "The film's conduction edge less the substrate's.", "work_of_separation_J_per_m2": "The energy to part the interface into two relaxed slabs, with the film still strained.", "shortest_distance_across_A": "The shortest distance between an atom of the substrate and one of the film.", "interface_dipole_eV": "How far joining raises the film's levels against the substrate's, from where a common vacuum level puts them.", "standard_errors": "Rough allowances for tied endings, a field in a slab, charge in r²SCAN's bands or a semimetal's gap on the k-mesh. They aren't statistical, and leave out the method's own error."}, "search": ["the learned potential PET-MAD, with D3's dispersion, relaxed 32 placings, and has a work of separation of 0.82 J/m² for this one", "HgCdTe₂(001) is made neutral by a partly filled outer plane, and ends, before relaxing and in 2 cells of its face, in Hg, Te₂ at 1.6 Å", "K₂O ends, before relaxing and in one cell of its face, in K₂O, K₂O at 2.2 Å", "HgCdTe₂'s indices are on its ordered cell's axes, and its (001) is the (100) face of its parent zincblende"], "other_endings": [], "bonding": "shortest distance across 2.13 Å (O–Hg, the film's atom first); contacts within 1.17 times their covalent radii and 0.7 Å of both atoms' shortest: O–Hg 2.4 per nm² at 2.13 Å, K–Te 11.8 per nm² at 3.44–3.87 Å", "structure": {"cell_A": [[4.609, 4.609, 0.0], [-9.218, 9.218, 0.0], [0.0, 0.0, 57.6]], "symbols": "Hg Te Te Cd Cd Te Te Hg Hg Te Te Cd Cd Te Te Hg Hg Te Te Cd Cd Te Te Hg Hg Te Te Cd Cd Te Te Hg Hg Te Te Cd Cd Te Te Hg Hg Te Te Cd Cd Te Te Hg Hg Te Te Cd Cd Te Te Hg Hg Te Te Cd Cd Te Te Hg K K O K K O K K O K K O K K O K K O K K O K K O K K O K K O K K O K K O K K O K K O K K O K K O K K O K K O K K O K K O K K O K K O K K O K K O K K O K K O K K O", "substrate_atoms": 64, "positions_from_the_learned_potential_A": [[0.0, 0.0, 6.54], [0.0, 6.58, 6.65], [-0.0, 2.63, 6.66], [-6.91, 11.51, 8.35], [2.3, 6.9, 8.36], [2.32, 4.6, 9.99], [-2.32, 4.6, 9.99], [0.0, 0.0, 11.63], [0.0, 4.61, 11.63], [-0.0, 6.91, 13.28], [0.0, 2.3, 13.28], [2.3, 2.3, 14.91], [2.3, 6.91, 14.91], [2.3, 4.61, 16.54], [-2.3, 4.61, 16.54], [0.0, 0.0, 18.19], [0.0, 4.61, 18.19], [-0.0, 6.91, 19.84], [0.0, 2.3, 19.84], [2.3, 2.3, 21.47], [2.3, 6.91, 21.47], [2.3, 4.61, 23.1], [-2.3, 4.61, 23.1], [0.0, 0.0, 24.74], [0.0, 4.61, 24.74], [0.01, 6.9, 26.36], [0.05, 2.3, 26.44], [-6.91, 11.52, 28.13], [-2.29, 2.32, 27.97], [2.24, 4.72, 29.78], [-2.69, 4.62, 29.6], [-0.34, 5.23, 30.9], [-4.61, 4.61, 6.54], [-4.61, 11.19, 6.65], [-4.61, 7.24, 6.66], [-2.3, 6.91, 8.35], [-2.31, 11.51, 8.36], [-2.29, 9.21, 9.99], [-6.93, 9.21, 9.99], [-4.61, 4.61, 11.63], [-4.61, 9.22, 11.63], [-4.61, 11.52, 13.28], [-4.61, 6.91, 13.28], [-2.3, 6.91, 14.91], [-2.3, 11.52, 14.91], [-2.3, 9.22, 16.54], [-6.91, 9.22, 16.54], [-4.61, 4.61, 18.19], [-4.61, 9.22, 18.19], [-4.61, 11.52, 19.84], [-4.61, 6.91, 19.84], [-2.3, 6.91, 21.47], [-2.3, 11.52, 21.47], [-2.3, 9.22, 23.1], [-6.91, 9.22, 23.1], [-4.61, 4.61, 24.74], [-4.61, 9.22, 24.74], [-4.65, 11.53, 26.44], [-4.62, 6.93, 26.36], [-2.3, 6.9, 27.94], [-2.31, 11.51, 27.97], [-1.91, 9.2, 29.58], [-6.84, 9.1, 29.79], [-4.24, 8.6, 30.89], [1.87, 4.93, 51.05], [-0.28, 2.78, 51.06], [-6.89, 11.53, 50.74], [-8.05, 10.38, 48.7], [-5.74, 12.69, 48.7], [-1.52, 1.55, 48.84], [1.95, 5.01, 46.45], [-0.36, 2.7, 46.45], [-6.89, 11.54, 46.46], [-8.04, 10.39, 44.2], [-5.74, 12.69, 44.2], [-1.51, 1.55, 44.21], [1.95, 5.01, 41.95], [-0.36, 2.7, 41.95], [-6.89, 11.54, 41.96], [-8.04, 10.39, 39.7], [-5.74, 12.69, 39.7], [-1.51, 1.55, 39.71], [1.92, 4.95, 37.44], [-0.44, 2.7, 37.5], [-6.89, 11.53, 37.53], [1.02, 1.3, 35.24], [-5.6, 12.53, 35.24], [3.0, 6.09, 35.34], [1.96, 4.92, 33.23], [0.39, 2.1, 31.54], [2.3, 2.32, 33.19], [-1.2, 8.0, 51.05], [-3.35, 5.86, 51.06], [-0.75, 5.39, 50.74], [-1.9, 4.23, 48.7], [0.41, 6.55, 48.7], [-4.59, 4.62, 48.84], [-1.13, 8.09, 46.45], [-3.44, 5.78, 46.45], [-0.74, 5.39, 46.46], [-1.89, 4.25, 44.2], [0.4, 6.54, 44.2], [-4.59, 4.63, 44.21], [-1.13, 8.09, 41.95], [-3.44, 5.78, 41.95], [-0.74, 5.39, 41.96], [-1.89, 4.25, 39.7], [0.4, 6.54, 39.7], [-4.59, 4.63, 39.71], [-1.18, 8.16, 37.36], [-3.37, 5.7, 37.35], [-0.78, 5.4, 37.44], [-1.71, 4.04, 34.89], [0.35, 6.62, 35.26], [-4.59, 4.62, 34.97], [-1.18, 8.16, 32.74], [-3.38, 5.7, 32.76], [-0.61, 5.63, 32.99], [-4.27, 11.07, 51.05], [-6.42, 8.93, 51.06], [-3.82, 8.46, 50.74], [-4.98, 7.31, 48.7], [-2.66, 9.62, 48.7], [-7.66, 7.7, 48.84], [-4.2, 11.16, 46.45], [-6.51, 8.85, 46.45], [-3.82, 8.47, 46.46], [-4.97, 7.32, 44.2], [-2.67, 9.62, 44.2], [-7.66, 7.7, 44.21], [-4.2, 11.16, 41.95], [-6.51, 8.85, 41.95], [-3.82, 8.47, 41.96], [-4.97, 7.32, 39.7], [-2.67, 9.62, 39.7], [-7.66, 7.7, 39.71], [-4.14, 11.16, 37.5], [-6.48, 8.89, 37.44], [-3.78, 8.47, 37.43], [-4.94, 7.23, 35.25], [-2.84, 9.78, 34.93], [-7.57, 7.75, 35.35], [-4.99, 11.71, 31.54], [-6.55, 8.92, 33.23], [-3.97, 8.24, 32.99]], "relaxed_positions_A": [[0.0, 0.0, 6.54], [0.0, 6.58, 6.65], [-0.0, 2.63, 6.66], [-6.91, 11.51, 8.35], [2.3, 6.9, 8.36], [2.32, 4.6, 9.99], [-2.32, 4.6, 9.99], [0.0, 0.0, 11.63], [0.0, 4.61, 11.63], [0.0, 6.91, 13.28], [0.0, 2.3, 13.28], [2.3, 2.3, 14.91], [2.3, 6.91, 14.91], [2.3, 4.61, 16.54], [-2.3, 4.61, 16.54], [0.0, 0.0, 18.19], [0.0, 4.61, 18.19], [0.0, 6.91, 19.84], [0.0, 2.3, 19.84], [2.3, 2.3, 21.47], [2.3, 6.91, 21.47], [2.3, 4.61, 23.1], [-2.3, 4.61, 23.1], [0.0, 0.0, 24.74], [0.0, 4.61, 24.74], [0.0, 6.9, 26.35], [0.05, 2.3, 26.42], [-6.91, 11.52, 28.13], [-2.3, 2.31, 27.96], [2.26, 4.71, 29.76], [-2.67, 4.6, 29.58], [-0.32, 5.23, 30.88], [-4.61, 4.61, 6.54], [-4.61, 11.19, 6.65], [-4.61, 7.24, 6.66], [-2.3, 6.91, 8.35], [-2.31, 11.51, 8.36], [-2.29, 9.21, 9.99], [-6.93, 9.21, 9.99], [-4.61, 4.61, 11.63], [-4.61, 9.22, 11.63], [-4.61, 11.52, 13.28], [-4.61, 6.91, 13.28], [-2.3, 6.91, 14.91], [-2.3, 11.52, 14.91], [-2.3, 9.22, 16.54], [-6.91, 9.22, 16.54], [-4.61, 4.61, 18.19], [-4.61, 9.22, 18.19], [-4.61, 11.52, 19.84], [-4.61, 6.91, 19.84], [-2.3, 6.91, 21.47], [-2.3, 11.52, 21.47], [-2.3, 9.22, 23.1], [-6.91, 9.22, 23.1], [-4.61, 4.61, 24.74], [-4.61, 9.22, 24.74], [-4.65, 11.53, 26.42], [-4.61, 6.93, 26.35], [-2.3, 6.91, 27.97], [-2.31, 11.52, 27.96], [-1.93, 9.22, 29.56], [-6.85, 9.12, 29.76], [-4.27, 8.61, 30.88], [1.87, 4.92, 51.04], [-0.28, 2.78, 51.05], [-6.9, 11.53, 50.74], [-8.05, 10.37, 48.69], [-5.74, 12.69, 48.69], [-1.52, 1.55, 48.84], [1.94, 5.01, 46.44], [-0.37, 2.7, 46.44], [-6.89, 11.53, 46.45], [-8.04, 10.39, 44.19], [-5.74, 12.68, 44.19], [-1.52, 1.55, 44.2], [1.94, 5.01, 41.94], [-0.37, 2.7, 41.94], [-6.89, 11.53, 41.95], [-8.04, 10.39, 39.69], [-5.74, 12.68, 39.69], [-1.52, 1.55, 39.7], [1.92, 4.96, 37.44], [-0.42, 2.7, 37.5], [-6.9, 11.53, 37.51], [1.03, 1.29, 35.25], [-5.61, 12.54, 35.25], [3.01, 6.1, 35.31], [1.95, 4.92, 33.23], [0.36, 2.13, 31.63], [2.31, 2.31, 33.18], [-1.2, 8.0, 51.04], [-3.35, 5.85, 51.05], [-0.75, 5.38, 50.74], [-1.91, 4.23, 48.69], [0.4, 6.54, 48.69], [-4.59, 4.62, 48.84], [-1.13, 8.08, 46.44], [-3.44, 5.77, 46.44], [-0.75, 5.39, 46.45], [-1.9, 4.24, 44.19], [0.4, 6.54, 44.19], [-4.59, 4.62, 44.2], [-1.13, 8.08, 41.94], [-3.44, 5.77, 41.94], [-0.75, 5.39, 41.95], [-1.9, 4.24, 39.69], [0.4, 6.54, 39.69], [-4.59, 4.62, 39.7], [-1.18, 8.15, 37.37], [-3.39, 5.71, 37.37], [-0.78, 5.39, 37.39], [-1.71, 4.07, 34.94], [0.38, 6.63, 35.25], [-4.59, 4.62, 34.95], [-1.2, 8.17, 32.76], [-3.37, 5.69, 32.77], [-0.62, 5.63, 32.96], [-4.28, 11.07, 51.04], [-6.43, 8.92, 51.05], [-3.82, 8.45, 50.74], [-4.98, 7.3, 48.69], [-2.67, 9.62, 48.69], [-7.67, 7.69, 48.84], [-4.2, 11.15, 46.44], [-6.51, 8.84, 46.44], [-3.82, 8.46, 46.45], [-4.97, 7.31, 44.19], [-2.67, 9.61, 44.19], [-7.66, 7.69, 44.2], [-4.2, 11.15, 41.94], [-6.51, 8.84, 41.94], [-3.82, 8.46, 41.95], [-4.97, 7.31, 39.69], [-2.67, 9.61, 39.69], [-7.66, 7.69, 39.7], [-4.15, 11.16, 37.5], [-6.49, 8.89, 37.45], [-3.79, 8.46, 37.39], [-4.95, 7.22, 35.25], [-2.86, 9.77, 34.95], [-7.58, 7.75, 35.32], [-4.96, 11.7, 31.63], [-6.54, 8.92, 33.23], [-3.96, 8.23, 32.96]], "largest_force_eV_per_A": 0.034}, "notes_on_the_results": {"known_limit": "Our DFT code often warns that a k-mesh, which is shifted off Γ, lacks the crystal's symmetry. For 107 bulk crystals with that warning, the HSE06 gaps were within 0.1 eV of VASP's. Its effect on the slabs is untested. ", "warnings": ["HgCdTe₂'s bare levels, and so the dipole, are those of its partly filled plane, and may be far from a real surface's. So may the line-up, where the crystals hardly bond.", "Alone, the slab of K₂O has states deep in its gap, as a face that isn't fully reconstructed does. Its bare levels, the dipole and the work may therefore be far from a real surface's, and so may the line-up where the crystals hardly bond.", "In r²SCAN's narrower gaps the two crystals' bands overlap, so charge that passes between them may make the offsets too small.", "The joined cell has rearranged, moving an atom of K in K₂O by 1.6 Å, and another search could end elsewhere.", "The crystals have begun to react or mix, and the values include that. These atoms have lost at least half of their shortest bonds to their own crystal, and are bonded to the other: 2 K of K₂O (from O to Hg).", "Alone, the slab of HgCdTe₂ has rearranged, moving an atom of Hg by 1.5 Å. Its bare levels are that slab's, and the work is measured against it."]}, "run_times": ["structure search with the learned potential PET-MAD and D3 (145 atoms): 342 s on 16 vCPUs (AMD EPYC).", "r²SCAN+rVV10 potentials and edges of a bulk crystal in our DFT code, 2 runs (3 to 4 atoms): 4 to 8 s each on 16 vCPUs (AMD EPYC).", "HSE06 band edges of a bulk crystal in our DFT code, 2 runs (3 to 4 atoms): 5 to 8 s each on 16 vCPUs (AMD EPYC).", "r²SCAN+rVV10 relaxation of a slab in our DFT code, 3 runs (64 to 145 atoms): 65 to 2,346 s each on 16 vCPUs (AMD EPYC, Intel Xeon).", "r²SCAN+rVV10 single point of a slab in our DFT code, 3 runs (64 to 145 atoms): 75 to 1,390 s each on 16 vCPUs (Intel Xeon)."]}